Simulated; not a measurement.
{"series": "Ir clusters on bare NiAl(110)", "what_changes": "the number of atoms", "about": "These values are gathered from the members' own records, and the series may have further members that aren't given here. A pair of members is compared in the methods that have both. The methods disagree on it if two put it in opposite orders, each by more than any stated margin, and it's otherwise too close to tell if one is within that margin. Signs are counted likewise. A percentage is null where the mean size is within the margin. Agreement between methods doesn't show that they're right.", "quantities": [{"quantity": "heaped less flat, for the whole cluster (positive if flat is lower), in eV", "methods_and_checks": ["Slab DFT in our DFT code, on the lowest flat and heaped clusters that a search with learned potentials and DFT found. Each semilocal method relaxed those, and any hybrid's or VASP's values are single points. A positive binding is a gain. One that breaks or much stretches a bond of the slab counts as reacted, and is used only where no other was found, or where most clusters react. A cluster is heaped if an atom sits on top of others, or stands over 1.2 Å above one and clearly further from the slab, so an upright one counts. Any other is called flat, and can be tilted, puckered or even three-dimensional. Either may be a saddle. This method missed our own marks against measurements. In r²SCAN+rVV10, dimers' binding on metals had a median error of 47% (0.09 eV; always guessing the measured median gives 34%), too strong in 6 of 14, with the right sign in 10 of 11 changes over 0.1 eV. Lone atoms' binding, nearly all on metals, had a median error of 26% (0.53 eV; always guessing the measured median gives 15%), too strong in 21 of 26, with the right sign in 48 of 62 changes over 0.1 eV. Whether the flat cluster of six is the lower gave the observed wetting in 50 of 59 pairs, and wrongly said 'wets' in 9 and 'does not wet' in 0, while guessing that metals alone are wetted gets 50. No nitride, silica or passivated face was among these. The search can miss a form's lowest cluster, and the slab, its mesh or a sheet's cell can be too small. A search of twice the effort from another seed, on 25 random pairs whose surface mostly stays intact, ended over 0.1 eV lower for 8 of 129 structures and as much higher for 1 (by at most 1.2 eV, or 11% of that one's binding against free atoms). It found 6 forms that the first hadn't, and missed 3. With a denser mesh (and a metal one layer thicker) or a wider sheet, the binding per atom of 12 clusters of four against free atoms moved by at most 0.09 eV (2%). Heaped less flat moved by at most 0.11 eV (10% of its mean size), but for one case whose new search missed the lowest heap, by 2.0 eV."], "members": [{"member": "2 atoms", "r²SCAN+rVV10": 2.67, "RPBE": 2.27}, {"member": "3 atoms", "r²SCAN+rVV10": 2.08, "RPBE": 1.63}, {"member": "4 atoms", "note": "A reacted structure lies 1.2 eV lower in r²SCAN+rVV10. Its own record lists doubts.", "r²SCAN+rVV10": 1.28, "RPBE": 0.97}, {"member": "5 atoms", "note": "A reacted structure lies 1.1 eV lower in r²SCAN+rVV10. Its own record lists doubts.", "r²SCAN+rVV10": 0.95, "RPBE": 0.87}, {"member": "6 atoms", "note": "A reacted structure lies 1.0 eV lower in r²SCAN+rVV10. Its own record lists doubts.", "r²SCAN+rVV10": 0.71, "RPBE": 0.59}], "agreement": {"margin": 0.05, "RPBE against r²SCAN+rVV10": {"on_each_member's_sign": {"agree": 5, "disagree": 0}, "on_each_pair's_order": {"agree": 10, "disagree": 0}, "mean_difference": -0.272, "mean_absolute_difference_as_percent_of_the_mean_size": 17.7, "mean_absolute_difference_in_changes_between_members_as_percent_of_their_mean_size": 20.2}}}, {"quantity": "binding of the last atom, against a lone adatom, in eV", "methods_and_checks": ["Slab DFT in our DFT code, on the lowest flat and heaped clusters that a search with learned potentials and DFT found. Each semilocal method relaxed those, and any hybrid's or VASP's values are single points. A positive binding is a gain. One that breaks or much stretches a bond of the slab counts as reacted, and is used only where no other was found, or where most clusters react. A cluster is heaped if an atom sits on top of others, or stands over 1.2 Å above one and clearly further from the slab, so an upright one counts. Any other is called flat, and can be tilted, puckered or even three-dimensional. Either may be a saddle. This method missed our own marks against measurements. In r²SCAN+rVV10, dimers' binding on metals had a median error of 47% (0.09 eV; always guessing the measured median gives 34%), too strong in 6 of 14, with the right sign in 10 of 11 changes over 0.1 eV. Lone atoms' binding, nearly all on metals, had a median error of 26% (0.53 eV; always guessing the measured median gives 15%), too strong in 21 of 26, with the right sign in 48 of 62 changes over 0.1 eV. Whether the flat cluster of six is the lower gave the observed wetting in 50 of 59 pairs, and wrongly said 'wets' in 9 and 'does not wet' in 0, while guessing that metals alone are wetted gets 50. No nitride, silica or passivated face was among these. The search can miss a form's lowest cluster, and the slab, its mesh or a sheet's cell can be too small. A search of twice the effort from another seed, on 25 random pairs whose surface mostly stays intact, ended over 0.1 eV lower for 8 of 129 structures and as much higher for 1 (by at most 1.2 eV, or 11% of that one's binding against free atoms). It found 6 forms that the first hadn't, and missed 3. With a denser mesh (and a metal one layer thicker) or a wider sheet, the binding per atom of 12 clusters of four against free atoms moved by at most 0.09 eV (2%). Heaped less flat moved by at most 0.11 eV (10% of its mean size), but for one case whose new search missed the lowest heap, by 2.0 eV."], "members": [{"member": "2 atoms", "r²SCAN+rVV10": 0.44, "RPBE": 0.41}, {"member": "3 atoms", "r²SCAN+rVV10": 0.95, "RPBE": 0.9}, {"member": "4 atoms", "note": "A reacted structure lies 1.2 eV lower in r²SCAN+rVV10. Its own record lists doubts.", "r²SCAN+rVV10": 0.6, "RPBE": 0.57}, {"member": "5 atoms", "note": "A reacted structure lies 1.1 eV lower in r²SCAN+rVV10. Its own record lists doubts.", "r²SCAN+rVV10": 0.84, "RPBE": 0.72}, {"member": "6 atoms", "note": "A reacted structure lies 1.0 eV lower in r²SCAN+rVV10. Its own record lists doubts.", "r²SCAN+rVV10": 1.32, "RPBE": 1.18}], "agreement": {"margin": 0.05, "RPBE against r²SCAN+rVV10": {"on_each_member's_sign": {"agree": 5, "disagree": 0}, "on_each_pair's_order": {"agree": 10, "disagree": 0}, "mean_difference": -0.074, "mean_absolute_difference_as_percent_of_the_mean_size": 8.9, "mean_absolute_difference_in_changes_between_members_as_percent_of_their_mean_size": 14.7}}}, {"quantity": "energy per atom over the bulk metal, in eV", "methods_and_checks": ["Slab DFT in our DFT code, on the lowest flat and heaped clusters that a search with learned potentials and DFT found. Each semilocal method relaxed those, and any hybrid's or VASP's values are single points. A positive binding is a gain. One that breaks or much stretches a bond of the slab counts as reacted, and is used only where no other was found, or where most clusters react. A cluster is heaped if an atom sits on top of others, or stands over 1.2 Å above one and clearly further from the slab, so an upright one counts. Any other is called flat, and can be tilted, puckered or even three-dimensional. Either may be a saddle. This method missed our own marks against measurements. In r²SCAN+rVV10, dimers' binding on metals had a median error of 47% (0.09 eV; always guessing the measured median gives 34%), too strong in 6 of 14, with the right sign in 10 of 11 changes over 0.1 eV. Lone atoms' binding, nearly all on metals, had a median error of 26% (0.53 eV; always guessing the measured median gives 15%), too strong in 21 of 26, with the right sign in 48 of 62 changes over 0.1 eV. Whether the flat cluster of six is the lower gave the observed wetting in 50 of 59 pairs, and wrongly said 'wets' in 9 and 'does not wet' in 0, while guessing that metals alone are wetted gets 50. No nitride, silica or passivated face was among these. The search can miss a form's lowest cluster, and the slab, its mesh or a sheet's cell can be too small. A search of twice the effort from another seed, on 25 random pairs whose surface mostly stays intact, ended over 0.1 eV lower for 8 of 129 structures and as much higher for 1 (by at most 1.2 eV, or 11% of that one's binding against free atoms). It found 6 forms that the first hadn't, and missed 3. With a denser mesh (and a metal one layer thicker) or a wider sheet, the binding per atom of 12 clusters of four against free atoms moved by at most 0.09 eV (2%). Heaped less flat moved by at most 0.11 eV (10% of its mean size), but for one case whose new search missed the lowest heap, by 2.0 eV."], "members": [{"member": "2 atoms", "r²SCAN+rVV10": 1.66, "RPBE": 1.37}, {"member": "3 atoms", "r²SCAN+rVV10": 1.42, "RPBE": 1.14}, {"member": "4 atoms", "note": "A reacted structure lies 1.2 eV lower in r²SCAN+rVV10. Its own record lists doubts.", "r²SCAN+rVV10": 1.38, "RPBE": 1.11}, {"member": "5 atoms", "note": "A reacted structure lies 1.1 eV lower in r²SCAN+rVV10. Its own record lists doubts.", "r²SCAN+rVV10": 1.31, "RPBE": 1.06}, {"member": "6 atoms", "note": "A reacted structure lies 1.0 eV lower in r²SCAN+rVV10. Its own record lists doubts.", "r²SCAN+rVV10": 1.19, "RPBE": 0.95}], "agreement": {"margin": 0.04, "RPBE against r²SCAN+rVV10": {"on_each_member's_sign": {"agree": 5, "disagree": 0}, "on_each_pair's_order": {"agree": 9, "disagree": 0, "too_close_to_tell": 1}, "mean_difference": -0.266, "mean_absolute_difference_as_percent_of_the_mean_size": 19.1, "mean_absolute_difference_in_changes_between_members_as_percent_of_their_mean_size": 12.4}}}]}